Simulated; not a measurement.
{"property": "how strain changes a point defect's energies", "host": "polar Hf0.5Zr0.5O2 with its cations ordered", "formula": "HfZrO4", "defect": "La on a site of Zr paired with an interstitial H", "symbol": "La_Zr–H_i", "method": "Plane-wave PAW DFT, in a supercell of 144 sites with one k-point away from Γ, Gaussian smearing of 0.01 eV and no symmetry, at 0 K and without vibrations, dispersion or spin–orbit coupling. Each charge starts from its own lowest site, structure and spin, which a search of many sites, rebonded shapes and random moves had found in r²SCAN and HSE06, without strain and with an older build. HSE06 relaxed the atoms to 0.005 eV/Å without strain, and to 0.01 at each strain of the series. DD-r²SCAN and r²SCAN each moved the atoms again, without strain. Each method has its own lattice and elastic constants, and its cutoff's middle is 510 eV in HSE06, 570 eV in DD-r²SCAN and 570 eV in r²SCAN. DD-r²SCAN is a dielectric-dependent global hybrid on r²SCAN, whose 20.5% of exact exchange is the inverse of r²SCAN's optical permittivity. Each relaxed cell was searched for lower electronic states. A strained one starts from the unstrained structure and magnetic order, so another form may come lower under strain. Dipoles come from the stress less the perfect supercell's, averaged over the defect's own symmetry. Charged formation energies have Kumagai and Oba's correction, with r²SCAN's static permittivity and its slope in the strain. Their dipoles take the band edge's own slope, in place of the program's estimated offset.", "known_error": "Against measurements, and as a share of their mean size, HSE06 missed the volumes of 12 dopants in Si, Ge, GaAs and diamond by 20% on average, the pressure shifts of 16 levels in Si, Ge, GaAs and InP by 19%, and the traceless dipoles of 6 defects in Si and diamond by 26%, with every clear sign right. Most of those levels' shifts are largely the band's own. No other host was checked, and so no oxide or nitride.", "definitions": "Strain and stress are positive in tension. The conventional cell's a lies along x and its b in the plane of x and y, and tensors are listed as xx, yy, zz, yz, xz and xy. The elastic dipole is minus the formation energy's slope in the strain, with the atoms' chemical potentials fixed. The relaxation volume is that energy's slope in the pressure, where 1 Å³ is 6.24 meV/GPa. It's the crystal's change of volume at a fixed number of sites. An atom's listed neighbours are only its nearest, and may leave out bonds that are over about a tenth longer. A charged defect's values depend on where its electrons go, and have the Fermi level tied to the valence band's top unless they name the conduction band. Where a strain splits either edge, dipoles and slopes take its mean, while the series takes the highest valence state and the lowest conduction one. Under biaxial strain the crystal is a film on the named plane with a free face, and under uniaxial stress a bar along the named direction with free sides, both by linear elasticity. The values hold only for the printed form and its copies under the host's symmetry. Any form on an unlike site or along an unlike bond wasn't strained, though it can lie close in energy and have slopes of the other sign.", "notes": ["By the search it can also take the charge +1 and +2, at which it wasn't strained."], "host_crystal": {"space_group": "Pc", "a_b_c_Å": {"HSE06": [5.256, 5.046, 5.072], "DD-r²SCAN": [5.242, 5.034, 5.059], "r²SCAN": [5.265, 5.051, 5.078]}, "β_in_HSE06_degrees": 90.2, "volume_per_atom_Å3": {"HSE06": 11.21, "DD-r²SCAN": 11.13, "r²SCAN": 11.25}, "bulk_modulus_GPa": {"HSE06": 215, "DD-r²SCAN": 227, "r²SCAN": 214}, "elastic_constants_in_HSE06_GPa": {"C11": 370, "C12": 141, "C13": 105, "C22": 415, "C23": 132, "C25": 3, "C33": 406, "C35": 3, "C44": 95, "C46": -2, "C55": 88, "C66": 130}, "band_gap_eV": {"HSE06": 5.63, "DD-r²SCAN": 6.36, "r²SCAN": 4.47}, "gap_under_pressure_meV_per_GPa": {"HSE06": 10.9, "DD-r²SCAN": 13.5, "r²SCAN": 13.0}, "dipole_to_add_per_unit_charge_for_the_conduction_band_in_HSE06_eV": [-0.3, 3.6, 4.3, 0.0, 0.6, 0.0]}, "states": [{"charge": 0, "net_spin_μB": 0, "structure_in_HSE06": {"point_group_within_0.1_Å": "1", "in_words": "One La has 7 O at 2.21 to 2.46 Å and 1 O at 2.93 Å, and lies 0.17 Å from a site of Zr, which in the perfect crystal has 7 neighbours at a mean 2.16 Å. One H lies between the sites, with 1 O at 0.97 Å.", "nearest_atoms_Å": ["La 1.43 -0.19 0.20", "H -1.41 0.21 -0.21", "O -0.71 0.76 -0.58", "O 2.17 1.70 -0.67", "O 2.79 -1.39 1.54", "O 2.99 -1.39 -1.18", "O 0.64 0.80 2.23", "O -0.03 -1.66 1.50", "O 0.11 -1.70 -1.21", "O 3.27 1.35 1.88"]}, "Bader_charges_and_volumes_in_HSE06": "La +2.19 e and 16.0 Å³; H +0.58 e and 1.6 Å³; the perfect host's Hf +2.78 e and 9.7 Å³; the perfect host's O -1.38 e and 11.9 Å³; the perfect host's Zr +2.74 e and 9.8 Å³", "elastic_dipole_eV": {"HSE06": [17.6, 21.6, 19.9, -0.5, -0.7, -1.7], "DD-r²SCAN": [18.6, 22.4, 20.1, -0.4, -0.7, -1.6], "r²SCAN": [17.4, 21.3, 19.3, -0.4, -0.6, -1.6]}, "relaxation_volume_Å3": {"HSE06": 14.5, "DD-r²SCAN": 14.3, "r²SCAN": 14.4}, "slopes_of_the_formation_energy": {"meV_per_%_of_biaxial_strain": {"(0 0 1)": {"HSE06": -276, "DD-r²SCAN": -290, "r²SCAN": -271}}, "meV_per_%_of_strain_under_uniaxial_stress": {"[1 0 0]": {"HSE06": -81, "DD-r²SCAN": -84, "r²SCAN": -77}}}}, {"charge": -2, "net_spin_μB": 0, "structure_in_HSE06": {"point_group_within_0.1_Å": "1", "in_words": "One La has 7 O at 2.31 to 2.50 Å and 1 H at 2.35 Å, and lies 0.21 Å from a site of Zr, which in the perfect crystal has 7 neighbours at a mean 2.16 Å. One H lies between the sites, with 1 Hf at 2.05 Å, 1 Zr at 2.11 Å, 4 O at 2.21 to 2.31 Å and 1 La at 2.35 Å. One O has 1 Hf at 2.05 Å, 1 Zr at 2.16 Å, 1 H at 2.25 Å, 1 Hf at 2.27 Å, 1 La at 2.31 Å and 2 O at 2.37 to 2.38 Å, and lies 0.83 Å from a site of O, which in the perfect crystal has 3 neighbours at a mean 2.10 Å. The host's other largest moves are O by 0.37 Å and O by 0.36 Å.", "nearest_atoms_Å": ["O 0.72 0.12 -1.07", "H -0.19 1.09 0.74", "La -0.55 -1.20 0.34", "Hf -0.31 1.36 2.77", "Hf -0.27 1.34 -2.38", "Zr 1.86 1.32 0.32", "O 0.83 2.85 1.59", "O -1.95 2.35 1.55", "O 1.43 0.27 2.11", "Hf 2.22 -1.21 -2.13", "O 0.86 -2.48 1.66", "O -2.52 -0.28 -0.55", "O 1.38 0.23 -3.34", "O 2.92 -0.37 -0.31", "O -1.26 -0.37 2.45", "O -1.80 -2.81 -1.05", "O 1.05 -2.54 -1.03", "O -1.95 -2.79 1.64"]}, "Bader_charges_and_volumes_in_HSE06": "La +2.15 e and 15.9 Å³; H -0.56 e and 5.7 Å³; O -1.37 e and 10.8 Å³", "elastic_dipole_eV": {"HSE06": [13.2, 22.0, 28.0, -6.0, 1.8, -0.5], "DD-r²SCAN": [14.4, 23.0, 29.5, -6.2, 1.7, -0.6], "r²SCAN": [13.4, 21.7, 28.3, -5.9, 1.7, -0.6]}, "relaxation_volume_Å3": {"HSE06": 15.4, "DD-r²SCAN": 15.7, "r²SCAN": 15.7}, "relaxation_volume_with_the_Fermi_level_at_the_conduction_band_Å3": {"HSE06": 11.9, "DD-r²SCAN": 11.4, "r²SCAN": 11.5}, "slopes_of_the_formation_energy": {"meV_per_%_of_biaxial_strain": {"(0 0 1)": {"HSE06": -188, "DD-r²SCAN": -197, "r²SCAN": -180}}, "meV_per_%_of_strain_under_uniaxial_stress": {"[1 0 0]": {"HSE06": -22, "DD-r²SCAN": -23, "r²SCAN": -20}}}}], "levels": [{"transition": "(0/-2)", "above_the_valence_band_eV": {"HSE06": 3.86, "DD-r²SCAN": 4.22, "r²SCAN": 3.03}, "growth_of_its_distance_from_the_valence_band_meV_per_GPa": {"HSE06": 3, "DD-r²SCAN": 4, "r²SCAN": 4}, "growth_of_its_distance_from_the_conduction_band_meV_per_GPa": {"HSE06": 8, "DD-r²SCAN": 9, "r²SCAN": 9}}], "agreement_of_the_methods": "Each of the defect's volumes and slopes has 3 methods. Of the 9 that aren't close to zero, they agree on every sign, and their range is a median 8% of the largest size. They agree on the order of the charges' volumes.", "series_in_HSE06": {"hydrostatic_pressure": {"volume_change_%": [-1.5, 0.0, 1.5], "pressure_GPa": [3.38, 0.0, -3.06], "band_gap_eV": [5.668, 5.627, 5.598], "charge_0": {"change_in_formation_energy_meV": [297, 0, -288], "mean_distance_from_La_to_its_7_nearest_O_Å": [2.362, 2.374, 2.387], "mean_distance_from_H_to_its_1_nearest_O_Å": [0.966, 0.967, 0.967]}, "charge_-2": {"change_in_formation_energy_meV": [321, 0, -299], "mean_distance_from_La_to_its_7_nearest_O_Å": [2.388, 2.4, 2.412], "mean_distance_from_H_to_its_1_nearest_Hf_Å": [2.037, 2.048, 2.062]}, "(0/-2)_above_the_valence_band_eV": [3.877, 3.858]}, "biaxial_strain_on_(0 0 1)": {"strain_%": [-2.0, -1.0, 0.0, 1.0, 2.0], "stress_GPa": [-10.21, -4.89, 0.0, 4.36, 8.01], "volume_change_per_unit_strain": 1.42, "band_gap_eV": [5.648, 5.638, 5.627, 5.625, 5.643], "rise_of_the_valence_top_beyond_its_mean_slope_meV": [0, -1, 0, -4, -19], "charge_0": {"change_in_formation_energy_meV": [567, 281, 0, -268, -512], "mean_distance_from_La_to_its_7_nearest_O_Å": [2.353, 2.363, 2.374, 2.386, 2.399], "mean_distance_from_H_to_its_1_nearest_O_Å": [0.968, 0.967, 0.967, 0.967, 0.966]}, "charge_-2": {"change_in_formation_energy_meV": [362, 188, 0, -183, -342], "mean_distance_from_La_to_its_7_nearest_O_Å": [2.38, 2.39, 2.4, 2.411, 2.423], "mean_distance_from_H_to_its_1_nearest_Hf_Å": [2.099, 2.071, 2.048, 2.029, 2.014]}}, "uniaxial_stress_along_[1 0 0]": {"strain_%": [-1.0, 0.0, 1.0], "stress_GPa": [-3.24, 0.0, 2.98], "volume_change_per_unit_strain": 0.55, "band_gap_eV": [5.607, 5.627, 5.648], "charge_0": {"change_in_formation_energy_meV": [84, 0, -78], "mean_distance_from_La_to_its_7_nearest_O_Å": [2.37, 2.374, 2.378], "mean_distance_from_H_to_its_1_nearest_O_Å": [0.966, 0.967, 0.968]}, "charge_-2": {"change_in_formation_energy_meV": [22, 0, -24], "mean_distance_from_La_to_its_7_nearest_O_Å": [2.395, 2.4, 2.406], "mean_distance_from_H_to_its_1_nearest_Hf_Å": [2.054, 2.048, 2.044]}}}, "run_times": ["HSE06 relaxation and search for lower states of the perfect supercell, in the DFT code (144 atoms): 38 s on one H100.", "HSE06 relaxation and search for lower states, in the DFT code, 2 runs (145 atoms): 46 to 59 s each on one H100.", "HSE06 relaxations and searches for lower states under strain of the perfect supercell, in the DFT code, 2 runs (144 atoms): 71 to 140 s each on one H200.", "HSE06 relaxations and searches for lower states under strain of the perfect supercell, in the DFT code (144 atoms): 72 s on one H100.", "HSE06 relaxations and searches for lower states under strain, in the DFT code, 2 runs (145 atoms): 296 to 374 s each on one H100.", "DD-r²SCAN relaxation and search for lower states of the perfect supercell, in the DFT code (144 atoms): 51 s on one H100.", "DD-r²SCAN relaxation and search for lower states, in the DFT code, 2 runs (145 atoms): 50 to 67 s each on one H100.", "r²SCAN relaxation and search for lower states of the perfect supercell, in the DFT code (144 atoms): 185 s on 8 vCPUs (AMD EPYC).", "r²SCAN relaxation and search for lower states, in the DFT code, 2 runs (145 atoms): 348 to 439 s each on 8 vCPUs (AMD EPYC, AMD EPYC 9755)."]}